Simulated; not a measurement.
{"reaction": "GeH3OCH3 + CH3OH → GeH2(OCH3)2 + H2", "what": "Protolysis in the gas: the CH3O of CH3OH takes the place of H on Ge, and that leaves with its H.", "about": "One reaction of two uncharged molecules in the gas. The first is a precursor for atomic layer or chemical vapour deposition, a fragment of one or the product of its earlier exchanges, and the other a co-reactant, etchant, by-product or radical that it may meet. Such reactions run where doses overlap, and are only analogues of those on a surface. The reaction was listed by rule, so the same pair may react faster in another way, and its molecules may never have been made. Each is taken as a monomer, though some, such as BH3 and many of Al's, dimerise. Formulas show which atoms are joined, and no multiple bonds.", "method": {"program": "PySCF 2.15.1, in Gaussian basis sets with density fitting. Elements beyond Kr have scalar-relativistic core potentials, and lighter ones no relativity.", "search": "The learned potential OrbMol-v2 searched each molecule's shapes, conformers and spins. It sought the path from random guesses with the bonds half made, and by drawing the free molecules together, and followed each saddle down on both sides. Isomers of one complex are taken to interconvert freely.", "structures": "The lowest few forms of each molecule and the lowest path's saddles were relaxed in ωB97X-D3(BJ), in def2-TZVP with def2-SVP on C and H. So were that path's intermediates, and the reactants' complex and the deepest one where the potential binds them by over 34 kJ/mol, in one whole spin. That functional also gave the harmonic vibrations (by finite differences), the dipoles, the Mayer bond orders and the Hirshfeld charges, whose free atoms are spherical, spin-restricted Hartree–Fock ones.", "energies": "Single points on those structures in def2-TZVPD, with no counterpoise correction. ωB97M-V is the main method, and each molecule has the spin that is lowest in it. Open shells are unrestricted, and so is a singlet saddle, pair's complex or molecule with a partly filled d shell, where ωB97X-D3(BJ) finds that lower. Those states were tested for stability only in that functional, from which the others start. The d⁰ molecules of Cr, Ru and Os were tested too, unless a doubt says otherwise, but are taken as open shells only where all four functionals prefer that by 8 kJ/mol or more, since exact exchange favours it. Other singlet molecules are restricted and untested. r²SCAN has no exact exchange, and usually puts barriers too low. Spin–orbit coupling is left out, but for the levels of free O, OH and halogen atoms, which are from separate first-order PBE0 runs in our DFT code.", "CCSD(T)": "On restricted Hartree–Fock orbitals with a frozen core, in def2-TZVPP, plus MP2's change on going to def2-QZVPP. It isn't extrapolated to a complete basis. Transition metals' outer s and p shells, and the d shells of Ga to Br and In to I, are correlated in these valence bases with no counterpoise correction, which overbinds their saddles and complexes (by up to 26 kJ/mol, or 39%, in a few tests in MP2).", "thermal_terms": "Ideal gases at 1 bar, of rigid rotors with unscaled harmonic vibrations, each in one conformer. The entropy of modes under about 100 cm⁻¹ is damped by Grimme's formula. All the methods share these terms.", "rates": "Transition-state theory from the free reactants over each saddle, with Eckart's tunnelling. That is in series with their meeting, as hard spheres 5 Å across, and with the products' parting, by detailed balance with such a meeting (or for a single product, with its falling apart at kT/h). They're forward rates, in the limit of high pressure, with any complex in a steady state. An error of 10 kJ/mol changes one eightfold at 300 °C. The shared entropies' error can be tenfold too, and isn't in the spread."}, "known_errors": ["Against measurements on small molecules, ωB97M-V missed three of our five marks. Its reaction enthalpies are off by 7 kJ/mol on average (8%) in 27 cases with no transition metal, which passed, and by 20 (24%) in 14 with one, which missed. Its 16 rates of abstraction are off threefold on average, which passed. Its 12 other rates are off twentyfold, and their changes between like cases by 106%, which missed. The worst are its only two of transition metals: Ti(NMe2)4 with NH3 is ten million times too slow, for no known reason, and Fe(CO)4 with H2, which changes spin, 20,000 times too fast. Its 20 activation energies are off by 7 kJ/mol (42%), which missed. In that order CCSD(T), which lacks that Ti case, is off by 6%, 16%, elevenfold, eightfold and 21%. Four more cases have no calculated rate. Nearly all the rates are of silanes and germanes, and none is of Mo, W, Ru, Rh or Ir, nor of an exchange between centres, a silylation, an addition to an oxo or a transfer of O.", "In 47 random cases with a rate, most of them small, a separate search from other random starts gave one over ten times higher in 1 (2%), by 300,000 times, and over ten times lower in 2.", "DFT refines only the potential's lowest saddle for a stage, unless that fails. "], "molecules": {"GeH3OCH3": {"spin": "singlet", "reacting_bonds": ["Ge–H 1.54 Å, order 0.94"], "charges_e": ["Ge +0.38"], "dipole_D": 1.27, "symmetry_number": 1}, "CH3OH": {"spin": "singlet", "reacting_bonds": ["H–O 0.96 Å, order 0.98"], "dipole_D": 1.78, "symmetry_number": 1}, "GeH2(OCH3)2": {"spin": "singlet", "reacting_bonds": ["Ge–O 1.77 Å, order 1.02"], "charges_e": ["Ge +0.48"], "dipole_D": 0.17, "symmetry_number": 2}, "H2": {"spin": "singlet", "reacting_bonds": ["H–H 0.76 Å, order 1.00"], "dipole_D": 0.0, "symmetry_number": 2}}, "reaction_enthalpy_at_298_K_kJ_mol": {"ωB97M-V": -36.8, "PW6B95-D3(BJ)": -35.8, "PBE0-D3(BJ)": -30.3, "r²SCAN-D4": -41.9, "CCSD(T)": -39.8, "range": "11.6 kJ/mol, 31% of their mean size", "signs": "agree"}, "of_which_zero_point_kJ_mol": -16.7, "reaction_entropy_at_298_K_J_mol_K": -45.5, "ωB97M-V_reaction_free_energy_at_1_bar_kJ_mol": {"100 °C": -19.4, "200 °C": -14.6, "300 °C": -10.0, "400 °C": -5.6}, "paths": [{"whole_spin": "singlet", "tries": 176, "path": "The lowest found. A lower one may exist.", "stages": [{"saddle_between": "the reactants' complex and the products' complex, by descents on the potential, whose saddle is like this one", "imaginary_mode_cm-1": "1238i", "enthalpy_over_the_free_reactants_at_298_K_kJ_mol": {"ωB97M-V": 137.1, "PW6B95-D3(BJ)": 138.3, "PBE0-D3(BJ)": 130.3, "r²SCAN-D4": 120.4, "CCSD(T)": 143.5, "range": "23.1 kJ/mol, 17% of their mean size", "signs": "agree"}, "of_which_zero_point_kJ_mol": -5.7, "entropy_at_298_K_J_mol_K": -166.9, "parting": ["Ge–H 1.92 Å, order 0.49", "H–O 1.14 Å, order 0.51"], "forming": ["Ge–O 1.98 Å, order 0.54", "H–H 1.12 Å, order 0.42"], "other_bonds_between_the_two": ["Ge–H 2.01 Å, order 0.14"], "charge_on_the_first_reactants_atoms_e": -0.06, "structure_Å": "C 0.00 0.00 0.00; H -0.79 0.42 0.65; H -0.13 0.44 -1.01; H -0.16 -1.09 -0.08; O 1.29 0.23 0.52; Ge 1.97 1.90 0.39; H 3.38 1.60 0.91; H 1.67 2.29 -1.07; H 2.24 3.74 0.84; C 0.54 2.04 2.95; H 0.38 0.96 2.85; H 1.47 2.21 3.52; H -0.30 2.50 3.49; O 0.62 2.61 1.65; H 1.35 3.47 1.47"}]}], "rates": {"°C": [100, 200, 300, 400], "log10_rate_constant_cm3_per_molecule_and_s": {"ωB97M-V": [-33.8, -29.8, -27.1, -25.2], "PW6B95-D3(BJ)": [-34.0, -29.9, -27.2, -25.3], "PBE0-D3(BJ)": [-32.9, -29.1, -26.5, -24.7], "r²SCAN-D4": [-31.5, -28.0, -25.6, -23.9], "CCSD(T)": [-34.7, -30.5, -27.7, -25.7], "range": [3.2, 2.5, 2.1, 1.8]}, "ωB97M-V_log10_chance_per_collision": [-24.5, -20.5, -17.9, -16.0], "ωB97M-V_limited_at_300_°C_by": "a saddle", "ωB97M-V_tunnelling_factor_at_the_highest_saddle": [3.2, 2.0, 1.6, 1.4]}, "run_times": ["search over shapes, conformers and spins, with the learned potential OrbMol-v2, 4 runs (2 to 13 atoms): 12 to 31 s each on 4 vCPUs (AMD EPYC, Intel Xeon).", "ωB97X-D3(BJ) relaxations and vibrations, and single points in four functionals, in PySCF, 3 runs (2 to 9 atoms): 8 to 129 s each on 4 vCPUs (AMD EPYC).", "ωB97X-D3(BJ) relaxations and vibrations, and single points in four functionals, in PySCF (13 atoms): 347 s on 8 vCPUs (Intel Xeon).", "search for a reaction's path, with the learned potential OrbMol-v2, 2 runs (15 atoms): 378 to 564 s each on 16 vCPUs (AMD EPYC).", "ωB97X-D3(BJ) saddle search and vibrations, and single points in four functionals, in PySCF (15 atoms): 378 s on 8 vCPUs (AMD EPYC).", "CCSD(T) in a triple-zeta basis, and MP2 in that and a quadruple-zeta one, in PySCF, 2 runs (13 to 15 atoms): 618 to 1,185 s each on 16 vCPUs (AMD EPYC).", "CCSD(T) in a triple-zeta basis, and MP2 in that and a quadruple-zeta one, in PySCF (9 atoms): 146 s on 8 vCPUs (Intel Xeon).", "CCSD(T) in a triple-zeta basis, and MP2 in that and a quadruple-zeta one, in PySCF, 2 runs (2 to 6 atoms): 4 to 21 s each on 4 vCPUs (AMD EPYC)."]}